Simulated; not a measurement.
{"material": "Fm-3m Au(111) on Fd-3m La₂Hf₂O₇(110)", "family": "metals on semiconductors and insulators", "design": {"substrate": "La2Hf2O7", "film": "Au", "fit": 1}, "method": "One abrupt interface between two stoichiometric slabs in vacuum, at 0 K, with the film strained to the substrate. Indices are on the axes of each space group's standard setting. Each crystal was relaxed beforehand in r²SCAN+rVV10 in VASP. The learned potential PET-MAD ranked its faces and endings, and with D3 chose the arrangement, and but for magnetic metals and some other magnets set the film's thinning and inner displacements and each slab's far face, which DFT holds as they are. r²SCAN+rVV10 in our DFT code (PAW, 480 eV, dipole correction) relaxed up to 6 Å on each side of the interface, and the same atoms of each slab alone, for up to three pairs of endings. The values are those of the pair with the highest work of separation less the cost of its two cuts, which is the potential's less what the bare slabs gain in DFT. Band edges are those of the unstrained bulk crystals in HSE06, plus any spin–orbit shift from r²SCAN in VASP, lined up by the atoms' potentials in each slab's middle, and followed to the interface along any field there.", "check_against_measurements": {"summary": "The barriers were compared with published measurements on 249 pairs, whatever face was measured and with a pair's two barriers related by its measured gap, and were 0.45 eV off for electrons and 0.53 for holes (root mean square), with the largest misses on wide gaps. Their differences between two substrates under one metal beat predicting none, though for electrons only narrowly without the gaps of over 5 eV, but those between two metals on one substrate didn't: they were 0.44 eV off against 0.38, though 70% of those measured at 0.2 eV or more had the right sign. The works were compared with those of 62 pairs, mostly from liquid drops on ceramics or glass and then raised by 28% (the median by which the solid metals' calculated surface energies exceed their liquids' measured surface tensions), and were 0.76 J/m² too high on average, most of all on nitrides, SiC and diamond, and their differences were worse than predicting none (1.04 against 0.54 J/m²). The dipole is unchecked. Where two metals' barriers were calculated to differ by 0.65 eV or more, the measured difference was typically a third of that, so a ranking of metals is the calculation's, and may not hold in real contacts. The 25 electron barriers that were calculated at 0.6 eV or less, with 1.5 eV or more for holes, were 0.5 eV too low on average. About a fifth of the library was added after this comparison: most of its magnets, ordered alloys and semimetals, every crystal of over 24 atoms, and those with Pr, Nd or a noble gas. Eleven electron barriers with those metals, seven of them Cr's, were then 0.77 eV off, or 0.43 without Cr on BN, which was 2.2 eV too low. Three more were stopped unfinished.", "properties": {"electron barrier": {"bar": "missed, with an error in a change of substrate of 0.63 eV, against a bar of 0.40 and 1.31 for predicting no change", "least_change_taken_as_resolved": "0.65 eV"}, "hole barrier": {"bar": "missed, with an error in a change of substrate of 0.80 eV, against a bar of 0.40 and 1.71 for predicting no change", "least_change_taken_as_resolved": "0.8 eV"}}, "failed": {"a barrier's change between two metals on one substrate": "an error of 0.44 eV, against a bar of 0.40 and 0.38 for predicting no change", "work of separation": "an error in a change of 1.04 J/m², against a bar of 0.45 and 0.54 for predicting no change"}}, "warnings": ["Nothing tests how far the two crystals would react in time, or whether this interface could be grown. Other faces, endings or oxygen contents can give very different values."], "caution": "Some of these results are doubtful; see the notes after them.", "substrate": {"formula": "La2Hf2O7", "space_group": "Fd-3m", "lattice_lengths_A": [10.736, 10.736, 10.736], "face": "(110)", "cells_in_the_ending": 1, "outer_planes_before_relaxing": "O₂, LaHf at 0.3 Å, O₂ at 0.7 Å, La₂Hf₂O₆ at 2.2 Å (the cut goes through a plane of O₄, and leaves it partly filled, with O₂)", "on_the_relaxed_bare_face": "each element's outermost atom lies at a depth of 0.0 Å for O, 0.2 Å for La and 0.3 Å for Hf", "hse06_gap_eV": 5.9, "r2scan_rvv10_gap_without_spin_orbit_coupling_eV": 4.76, "spin_orbit_coupling_included": true, "bare_ionisation_energy_eV": 6.66, "bare_electron_affinity_eV": 0.76}, "film": {"formula": "Au", "space_group": "Fm-3m", "lattice_lengths_A": [4.112, 4.112, 4.112], "face": "(111)", "cells_in_the_ending": 1, "outer_planes_before_relaxing": "Au, Au at 2.4 Å", "note": "The lattice lengths are the unstrained crystal's, and the bare levels the strained film's.", "bare_work_function_eV": 5.24}, "fit": "11 cells of Au(111) on 1 of La₂Hf₂O₇(110), with [2-31] along [1-10], in 81.5 Å² and 165 atoms; the film is strained by +3.9% and −2.6% in the plane and −0.9% along its normal", "values": {"electron_barrier_eV": 3.1, "hole_barrier_eV": 2.81, "work_of_separation_J_per_m2": 0.63, "shortest_distance_across_A": 2.21, "interface_dipole_eV": 1.39}, "standard_errors": {}, "definitions": {"electron_barrier_eV": "The substrate's conduction edge less the Fermi level.", "hole_barrier_eV": "The Fermi level less the substrate's valence edge.", "work_of_separation_J_per_m2": "The energy to part the interface into two relaxed slabs, with the film still strained.", "shortest_distance_across_A": "The shortest distance between an atom of the substrate and one of the film.", "interface_dipole_eV": "How far joining raises the film's levels against the substrate's, from where a common vacuum level puts them."}, "search": ["the learned potential PET-MAD, with D3's dispersion, relaxed 32 placings, and has a work of separation of 0.58 J/m² for this one", "La₂Hf₂O₇ ends, before relaxing and in one cell of its face, in O₂, LaHf at 0.3 Å, O₂ at 0.7 Å, La₂Hf₂O₆ at 2.2 Å (the cut goes through a plane of O₄, and leaves it partly filled, with O₂)"], "other_endings": [], "bonding": "shortest distance across 2.21 Å (Au–O, the film's atom first); contacts within 1.17 times their covalent radii and 0.7 Å of both atoms' shortest: Au–O 2.5 per nm² at 2.21–2.27 Å, Au–La 2.5 per nm² at 2.96–3.46 Å, Au–Hf 1.2 per nm² at 2.99 Å", "structure": {"cell_A": [[7.592, 0.0, 0.0], [0.0, 10.736, 0.0], [0.0, 0.0, 44.8]], "symbols": "O O La Hf O O La La Hf Hf O O O O O O O O O O La La Hf Hf O O O O La La Hf Hf O O O O O O O O O O La La Hf Hf O O O O La La Hf Hf O O O O O O O O O O La La Hf Hf O O O O La La Hf Hf O O O O O O O O O O La La Hf Hf O O O O La La Hf Hf O O O O O O O O La Hf O O Au Au Au Au Au Au Au Au Au Au Au Au Au Au Au Au Au Au Au Au Au Au Au Au Au Au Au Au Au Au Au Au Au Au Au Au Au Au Au Au Au Au Au Au Au Au Au Au Au Au Au Au Au Au Au", "substrate_atoms": 110, "positions_from_the_learned_potential_A": [[5.9, 8.11, 6.85], [1.69, 8.11, 6.84], [3.79, 9.57, 7.05], [7.59, 9.23, 7.19], [1.48, 0.01, 7.4], [6.12, 0.01, 7.4], [1.92, 6.7, 8.82], [5.67, 6.7, 8.81], [1.8, 1.2, 9.01], [5.79, 1.2, 9.01], [3.79, 8.3, 8.87], [0.0, 5.51, 8.95], [0.0, 2.12, 8.94], [3.8, 0.72, 8.68], [0.0, 8.55, 9.0], [3.8, 5.18, 8.92], [1.58, 10.7, 10.51], [2.26, 2.7, 10.37], [5.34, 2.7, 10.37], [6.01, 10.7, 10.51], [7.59, 4.04, 10.67], [3.8, 9.26, 10.91], [7.59, 9.32, 10.9], [3.79, 4.1, 10.7], [6.01, 8.07, 11.18], [5.35, 5.36, 11.19], [2.24, 5.36, 11.19], [1.58, 8.07, 11.18], [5.69, 1.34, 12.72], [1.9, 1.34, 12.72], [5.69, 6.71, 12.72], [1.9, 6.71, 12.72], [7.59, 2.68, 12.72], [3.8, 10.74, 12.72], [3.8, 7.57, 12.72], [0.0, 5.85, 12.72], [3.8, 3.16, 12.72], [0.0, 10.26, 12.72], [5.35, 5.37, 14.27], [6.03, 8.05, 14.27], [1.56, 8.05, 14.27], [2.24, 5.37, 14.27], [3.8, 9.39, 14.61], [0.0, 4.03, 14.61], [3.8, 4.03, 14.61], [0.0, 9.39, 14.61], [2.24, 2.68, 14.95], [1.56, 10.74, 14.95], [6.03, 10.74, 14.95], [5.35, 2.68, 14.95], [1.9, 6.71, 16.51], [5.69, 6.71, 16.51], [1.9, 1.34, 16.51], [5.69, 1.34, 16.51], [3.8, 8.05, 16.51], [0.0, 5.37, 16.51], [0.0, 2.2, 16.51], [3.8, 0.48, 16.51], [0.0, 8.53, 16.51], [3.8, 4.89, 16.51], [1.56, 0.0, 18.07], [2.24, 2.68, 18.07], [5.35, 2.68, 18.07], [6.03, 0.0, 18.07], [0.0, 4.03, 18.41], [3.8, 9.39, 18.41], [0.0, 9.39, 18.41], [3.8, 4.03, 18.41], [6.03, 8.05, 18.75], [5.35, 5.37, 18.75], [2.24, 5.37, 18.75], [1.56, 8.05, 18.75], [5.65, 1.44, 20.32], [1.92, 1.41, 20.3], [5.71, 6.67, 20.3], [1.89, 6.67, 20.31], [7.59, 2.71, 20.33], [3.79, 0.01, 20.29], [3.8, 7.56, 20.29], [0.0, 5.86, 20.27], [3.8, 3.18, 20.33], [0.01, 10.26, 20.31], [5.36, 5.35, 21.84], [6.03, 8.06, 21.83], [1.57, 8.07, 21.82], [2.24, 5.36, 21.84], [3.8, 9.21, 22.07], [7.59, 4.05, 22.38], [3.8, 4.11, 22.35], [0.0, 9.33, 22.14], [2.22, 2.73, 22.6], [1.61, 10.72, 22.51], [5.97, 10.72, 22.5], [5.35, 2.71, 22.6], [1.95, 6.68, 24.27], [5.67, 6.68, 24.24], [1.8, 1.25, 23.99], [5.78, 1.23, 24.0], [3.81, 8.25, 24.12], [0.02, 5.5, 24.08], [7.58, 2.16, 24.11], [3.79, 0.93, 24.4], [0.01, 8.55, 24.05], [3.8, 5.16, 24.11], [1.49, 10.71, 25.5], [6.07, 10.63, 25.48], [3.72, 9.72, 25.92], [7.59, 9.27, 25.9], [6.03, 7.95, 26.22], [1.72, 8.11, 26.19], [6.11, 9.27, 37.96], [4.48, 9.59, 35.56], [4.92, 7.95, 33.21], [6.09, 9.22, 30.91], [4.41, 9.63, 28.78], [0.59, 7.32, 37.96], [6.55, 7.64, 35.56], [6.99, 6.0, 33.21], [0.46, 7.24, 30.77], [6.32, 7.49, 28.44], [3.35, 8.29, 37.96], [1.72, 8.61, 35.56], [2.16, 6.97, 33.21], [3.23, 8.19, 30.87], [1.62, 8.54, 28.49], [7.49, 4.39, 37.96], [5.86, 4.71, 35.56], [6.3, 3.07, 33.21], [7.37, 4.35, 30.84], [5.72, 4.6, 28.34], [2.66, 5.36, 37.96], [1.03, 5.69, 35.56], [1.47, 4.05, 33.21], [2.54, 5.3, 30.86], [0.87, 5.53, 28.39], [5.42, 6.34, 37.96], [3.79, 6.66, 35.56], [4.23, 5.02, 33.21], [5.32, 6.3, 30.82], [3.59, 6.46, 28.43], [6.8, 1.46, 37.96], [5.17, 1.78, 35.56], [5.61, 0.14, 33.21], [6.73, 1.47, 30.88], [5.07, 1.77, 28.38], [1.97, 2.44, 37.96], [0.34, 2.76, 35.56], [0.78, 1.12, 33.21], [1.86, 2.43, 30.85], [0.21, 2.72, 28.35], [4.73, 3.41, 37.96], [3.1, 3.73, 35.56], [3.54, 2.09, 33.21], [4.63, 3.41, 30.84], [2.97, 3.66, 28.36], [1.28, 10.25, 37.96], [7.24, 10.57, 35.56], [0.09, 8.93, 33.21], [1.24, 10.2, 30.82], [7.17, 10.62, 28.53], [4.04, 0.48, 37.96], [2.41, 0.8, 35.56], [2.85, 9.9, 33.21], [3.97, 0.54, 30.93], [2.32, 0.86, 28.45]], "relaxed_positions_A": [[5.9, 8.11, 6.85], [1.69, 8.11, 6.84], [3.79, 9.57, 7.05], [7.59, 9.23, 7.19], [1.48, 0.01, 7.4], [6.12, 0.01, 7.4], [1.92, 6.7, 8.82], [5.67, 6.7, 8.81], [1.8, 1.2, 9.01], [5.79, 1.2, 9.01], [3.79, 8.3, 8.87], [0.0, 5.51, 8.95], [0.0, 2.12, 8.94], [3.8, 0.72, 8.68], [0.0, 8.55, 9.0], [3.8, 5.18, 8.92], [1.58, 10.7, 10.51], [2.26, 2.7, 10.37], [5.34, 2.7, 10.37], [6.01, 10.7, 10.51], [7.59, 4.04, 10.67], [3.8, 9.26, 10.91], [7.59, 9.32, 10.9], [3.79, 4.1, 10.7], [6.01, 8.07, 11.18], [5.35, 5.36, 11.19], [2.24, 5.36, 11.19], [1.58, 8.07, 11.18], [5.69, 1.34, 12.72], [1.9, 1.34, 12.72], [5.69, 6.71, 12.72], [1.9, 6.71, 12.72], [7.59, 2.68, 12.72], [3.8, 10.74, 12.72], [3.8, 7.57, 12.72], [0.0, 5.85, 12.72], [3.8, 3.16, 12.72], [0.0, 10.26, 12.72], [5.35, 5.37, 14.27], [6.03, 8.05, 14.27], [1.56, 8.05, 14.27], [2.24, 5.37, 14.27], [3.8, 9.39, 14.61], [0.0, 4.03, 14.61], [3.8, 4.03, 14.61], [0.0, 9.39, 14.61], [2.24, 2.68, 14.95], [1.56, 10.74, 14.95], [6.03, 10.74, 14.95], [5.35, 2.68, 14.95], [1.9, 6.71, 16.51], [5.69, 6.71, 16.51], [1.9, 1.34, 16.51], [5.69, 1.34, 16.51], [3.8, 8.05, 16.51], [0.0, 5.37, 16.51], [0.0, 2.2, 16.51], [3.8, 0.48, 16.51], [0.0, 8.53, 16.51], [3.8, 4.89, 16.51], [1.56, 0.0, 18.07], [2.24, 2.68, 18.07], [5.35, 2.68, 18.07], [6.03, 0.0, 18.07], [0.0, 4.03, 18.41], [3.8, 9.39, 18.41], [0.0, 9.39, 18.41], [3.8, 4.03, 18.41], [6.03, 8.05, 18.75], [5.35, 5.37, 18.75], [2.24, 5.37, 18.75], [1.56, 8.05, 18.75], [5.66, 1.42, 20.3], [1.92, 1.41, 20.29], [5.71, 6.67, 20.3], [1.89, 6.67, 20.3], [7.59, 2.72, 20.34], [3.79, 0.02, 20.3], [3.8, 7.56, 20.3], [0.0, 5.86, 20.27], [3.8, 3.19, 20.33], [0.0, 10.26, 20.32], [5.37, 5.36, 21.85], [6.04, 8.05, 21.85], [1.56, 8.06, 21.84], [2.23, 5.37, 21.86], [3.8, 9.22, 22.08], [7.59, 4.05, 22.37], [3.8, 4.11, 22.35], [0.0, 9.33, 22.14], [2.23, 2.73, 22.6], [1.61, 10.72, 22.52], [5.98, 10.71, 22.51], [5.35, 2.72, 22.6], [1.94, 6.68, 24.23], [5.68, 6.68, 24.22], [1.8, 1.27, 23.98], [5.78, 1.24, 23.99], [3.81, 8.26, 24.15], [0.02, 5.51, 24.1], [7.58, 2.16, 24.1], [3.79, 0.93, 24.39], [0.02, 8.54, 24.07], [3.8, 5.16, 24.11], [1.49, 10.72, 25.52], [6.07, 10.65, 25.48], [3.73, 9.73, 25.91], [7.59, 9.3, 25.89], [6.03, 7.98, 26.28], [1.71, 8.14, 26.26], [6.14, 9.24, 37.93], [4.51, 9.56, 35.53], [4.95, 7.92, 33.18], [6.09, 9.18, 30.9], [4.4, 9.62, 28.8], [0.62, 7.29, 37.93], [6.58, 7.61, 35.53], [7.02, 5.97, 33.18], [0.45, 7.19, 30.75], [6.2, 7.43, 28.41], [3.38, 8.26, 37.93], [1.75, 8.58, 35.53], [2.19, 6.95, 33.18], [3.22, 8.14, 30.85], [1.6, 8.52, 28.5], [7.52, 4.36, 37.93], [5.89, 4.68, 35.53], [6.33, 3.04, 33.18], [7.34, 4.32, 30.82], [5.65, 4.54, 28.33], [2.69, 5.34, 37.93], [1.06, 5.66, 35.53], [1.5, 4.02, 33.18], [2.51, 5.26, 30.85], [0.78, 5.47, 28.39], [5.45, 6.31, 37.93], [3.82, 6.63, 35.53], [4.26, 4.99, 33.18], [5.31, 6.26, 30.8], [3.5, 6.39, 28.46], [6.83, 1.43, 37.93], [5.2, 1.75, 35.53], [5.64, 0.11, 33.18], [6.71, 1.44, 30.86], [5.02, 1.72, 28.41], [2.0, 2.41, 37.93], [0.37, 2.73, 35.53], [0.81, 1.09, 33.18], [1.84, 2.41, 30.83], [0.17, 2.68, 28.38], [4.76, 3.38, 37.93], [3.13, 3.7, 35.53], [3.57, 2.07, 33.18], [4.61, 3.38, 30.82], [2.91, 3.61, 28.34], [1.31, 10.22, 37.93], [7.27, 10.54, 35.53], [0.12, 8.9, 33.18], [1.23, 10.16, 30.83], [7.15, 10.58, 28.55], [4.07, 0.46, 37.93], [2.44, 0.78, 35.53], [2.88, 9.87, 33.18], [3.95, 0.53, 30.93], [2.29, 0.81, 28.47]], "largest_force_eV_per_A": 0.055}, "notes_on_the_results": {"known_limit": "Against measurements of liquid metals on crystals with a gap, this method's works of separation did worse than predicting no change. They are those of ideal, clean faces, and can be many times the measured ones, above all on diamond, SiC and nitrides. Our DFT code often warns that a k-mesh, which is shifted off Γ, lacks the crystal's symmetry. For 107 bulk crystals with that warning, the HSE06 gaps were within 0.1 eV of VASP's. Its effect on the slabs is untested. ", "warnings": ["La₂Hf₂O₇'s bare levels, and so the dipole, are those of its partly filled plane, and may be far from a real surface's. So may the line-up, where the crystals hardly bond."]}, "run_times": ["structure search with the learned potential PET-MAD and D3 (165 atoms): 331 s on 16 vCPUs (AMD EPYC).", "r²SCAN+rVV10 potentials and edges of a bulk crystal in our DFT code (22 atoms): 9 s on 16 vCPUs (AMD EPYC).", "HSE06 band edges of a bulk crystal in our DFT code (22 atoms): 20 s on 60 vCPUs (AMD EPYC).", "r²SCAN+rVV10 relaxation of a slab in our DFT code, 3 runs (55 to 165 atoms): 74 to 800 s each on 16 vCPUs (AMD EPYC).", "r²SCAN+rVV10 single point of a slab in our DFT code, 3 runs (55 to 165 atoms): 141 to 866 s each on 16 vCPUs (AMD EPYC, Intel Xeon)."]}